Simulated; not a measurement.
{"series": "Adsorption of the monoaminosilanes on amorphous HfO₂ with 6.7 OH per nm²", "what_changes": "the amino group", "about": "These values are gathered from the members' own records, and the series may have further members that aren't given here. A pair of members is compared in the methods that have both. The methods disagree on it if two put it in opposite orders, each by more than any stated margin, and it's otherwise too close to tell if one is within that margin. Signs are counted likewise. A percentage is null where the mean size is within the margin. Agreement between methods doesn't show that they're right.", "quantities": [{"quantity": "adsorption energy, in eV", "methods_and_checks": ["Plane-wave PAW DFT, with one adsorbate in a periodic slab's cell. A learned potential proposed the poses, r²SCAN+rVV10 relaxed the best, and the other functionals took its lowest structure, which they relaxed again on metals and left as it was elsewhere, so another form may be lower in them. Each value is for the lowest structure found in which the adsorbate stays whole, counted from the clean slab and the free adsorbate, and is negative for binding. A member that reacted in every start, or in effect in its lowest structure, is missing. Reactions weren't searched for and no barrier was calculated, so a member with no remark on a lower product may be only metastable too. Members can also differ in their cell, as each one's coverage shows, and unlike surfaces in their slab's thickness and in how fully they're ended."], "members": [{"member": "SiH3(NMe2)", "note": "0.8 per nm²; N bonded to the surface's Hf at 2.60 Å, reaching below the outermost atoms; its class is unchecked against measurements", "r²SCAN+rVV10": -1.05, "rev-vdW-DF2": -0.84, "RPBE-D3": -0.91, "HSE06-D3": -1.13, "ωB97M-V": -1.17}, {"member": "SiH3(NEt2)", "note": "0.8 per nm²; N bonded to the surface's Hf at 2.68 Å, reaching below the outermost atoms; its class is unchecked against measurements", "r²SCAN+rVV10": -1.13, "rev-vdW-DF2": -0.87, "RPBE-D3": -0.97, "HSE06-D3": -1.25, "ωB97M-V": -1.29}, {"member": "SiH3(NiPr2)", "note": "0.8 per nm²; H bonded to the surface's Hf at 2.35 Å, reaching below the outermost atoms; its class is unchecked against measurements", "r²SCAN+rVV10": -1.02, "rev-vdW-DF2": -0.82, "RPBE-D3": -0.97, "HSE06-D3": -1.21, "ωB97M-V": -1.11}, {"member": "SiH3(NSi2H6)", "note": "0.8 per nm²; H partly bonded to the surface's Hf at 2.44 Å, reaching below the outermost atoms; its class is unchecked against measurements", "r²SCAN+rVV10": -0.83, "rev-vdW-DF2": -0.69, "RPBE-D3": -0.84, "HSE06-D3": -1.11, "ωB97M-V": -0.95}], "agreement": {"margin": 0.05, "all methods": {"on_each_member's_sign": {"agree": 4, "disagree": 0}, "on_each_pair's_order": {"agree": 2, "disagree": 1, "too_close_to_tell": 3}}, "rev-vdW-DF2 against r²SCAN+rVV10": {"on_each_member's_sign": {"agree": 4, "disagree": 0}, "on_each_pair's_order": {"agree": 3, "disagree": 0, "too_close_to_tell": 3}, "mean_difference": 0.203, "mean_absolute_difference_as_percent_of_the_mean_size": 20.1, "mean_absolute_difference_in_changes_between_members_as_percent_of_their_mean_size": 39.8}, "RPBE-D3 against r²SCAN+rVV10": {"on_each_member's_sign": {"agree": 4, "disagree": 0}, "on_each_pair's_order": {"agree": 4, "disagree": 0, "too_close_to_tell": 2}, "mean_difference": 0.085, "mean_absolute_difference_as_percent_of_the_mean_size": 8.9, "mean_absolute_difference_in_changes_between_members_as_percent_of_their_mean_size": 64.5}, "HSE06-D3 against r²SCAN+rVV10": {"on_each_member's_sign": {"agree": 4, "disagree": 0}, "on_each_pair's_order": {"agree": 3, "disagree": 0, "too_close_to_tell": 3}, "mean_difference": -0.168, "mean_absolute_difference_as_percent_of_the_mean_size": 16.6, "mean_absolute_difference_in_changes_between_members_as_percent_of_their_mean_size": 72.0}, "ωB97M-V against r²SCAN+rVV10": {"on_each_member's_sign": {"agree": 4, "disagree": 0}, "on_each_pair's_order": {"agree": 5, "disagree": 0, "too_close_to_tell": 1}, "mean_difference": -0.123, "mean_absolute_difference_as_percent_of_the_mean_size": 12.2, "mean_absolute_difference_in_changes_between_members_as_percent_of_their_mean_size": 22.6}}}]}